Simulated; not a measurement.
{"title": "Diffusion of P through C49 TiSi₂, as an interstitial", "series": ["Light impurities in C49 TiSi₂, between the sites", "P in silicides, between the sites"], "method": "Plane-wave PAW DFT in VASP 6.6.1, in a neutral periodic cell of the ideal crystal, of fixed size, with no spin–orbit coupling. The supercells have no spin, though PBEsol tested the guest's main structures for a moment. The learned potentials PET-OMat-S 1.0 and PET-MAD-S 1.6 proposed structures and shaped the optimiser's steps, and give none of the values. r²SCAN relaxed them with quicker settings: a coarse 2×2×2 k-mesh, a smearing of 0.2 eV, a cutoff of 400 eV, and softer PAW datasets, some with fewer semicore shells. Those also gave the guest's force constants, by central differences with the host held still. Its final energies are single points at 500 eV, with the recommended or harder datasets, on a 5×5×5 mesh in the coarse mesh's density (Harris's energy), extrapolated from a smearing of 0.1 eV to none. For those each structure was given any symmetry that it had within 0.1 Å, and stretched to those datasets' lattice, which was relaxed at 800 eV. r²SCAN+rVV10, PBEsol and RPBE gave single points at those structures on the coarse mesh, stretched to each one's own lattice (for r²SCAN+rVV10 only to first order, by the pressure), and take r²SCAN's correction for the mesh and its force constants. Each relaxed its own gases and elements.", "search": "Between them the potentials found 35 forms and tried 192 paths. r²SCAN's runs on those that could matter numbered 92 for single points, 12 for relaxations and 11 for searches for saddles. Each new saddle that converged was followed down to its ends. Twenty random cases were searched again, harder and from another seed but with the same potentials. They gave no path that was over 0.02 eV (1%) lower. The guest may push out a host atom that stays near, but the crystal has no other defect. In a real film, grain boundaries are often much faster than the lattice.", "definitions": "A migration barrier is the highest saddle of the lowest path found on which the guest can travel without end in those directions, over its lowest form. Directions are on the conventional cell's three axes. The diffusivity is a lone interstitial's, from harmonic transition-state theory for each hop found, summed over the crystal's network of them. It counts only the guest's own vibrations, and leaves out the host's, tunnelling, recrossing, expansion, melting and changes of phase. The theory fails where a barrier is under a few kT, and an error of 0.1 eV is 0.75 decades at 400 °C. The activation energy and D₀ are those of the tangent to ln D against 1/kT. The permeability is the interstitials' steady flux times a film's thickness, with 1 bar of each named gas on one side and no guest on the other. It assumes a dilute solution, surfaces in equilibrium with the gases, and that no compound of the guest forms, so under a reactive gas it's only a coefficient, to be scaled down to the guest's real activity. A relaxation volume is the defect's swelling of the crystal at a fixed shape: the rise in the cell's pressure times its volume, over the bulk modulus for an even scaling of the perfect crystal. A free crystal's can differ much where the crystal is anisotropic or its atoms shift under pressure, and a small one even in sign. The strain energy is roughly what the even swelling would release, and hasn't been taken off.", "known_errors": "We found no sound measurement for this sort of guest and host, so these values are unchecked. In tests, a still finer mesh moved barriers by up to 0.04 eV (3%) in eight cases, harder datasets at 600 eV by up to 0.01 eV (1%) in six, and a self-consistent density by as much in five. The fine mesh's own correction can be 0.2 eV (about 10%), so the path that the coarse one chose may not be quite the lowest. The cell's size wasn't tested. Relaxation volumes come from the coarse mesh, and were up to 12% off for five interstitials, and probably about 20% for copper's vacancy, though one doubtful test gave 50%. A hop that seemed to lie well under the highest had only one single point, which can miss its top.", "doubts": ["Some of these results are doubtful; see the notes after them."], "host": {"name": "C49 TiSi₂", "structure": "ZrSi₂ type (C49)", "space_group": "Cmcm (63)", "r²SCAN lattice constants, Å": [3.53, 13.537, 3.567], "r²SCAN bulk modulus, under a uniform stretch with no relaxation, GPa": 145, "supercell": "120 sites, about 13 Å or more from their images", "formation energy, eV per atom": {"r²SCAN": -0.54, "r²SCAN+rVV10": -0.57, "PBEsol": -0.67, "RPBE": -0.52}, "r²SCAN mean Bader charges, e": {"Ti": 1.23, "Si": -0.61}}, "traps": "In r²SCAN, the Si vacancy binds this guest by 5.22 eV. In r²SCAN, the Ti vacancy binds this guest by 2.81 eV. With vacancies in equilibrium, r²SCAN has at most about 10^-33 of the guests as interstitials at 400 °C. So a measured diffusivity would be that much lower, unless the guest moves faster with vacancies, which wasn't calculated. Such traps lower the effective diffusivity, but not the steady permeation by interstitials.", "values": {"migration barrier along [0 0 1], eV": {"static": {"r²SCAN": 0.87, "r²SCAN+rVV10": 0.87, "PBEsol": 0.77, "RPBE": 0.75}, "with zero-point energies": {"r²SCAN": 0.86, "r²SCAN+rVV10": 0.86, "PBEsol": 0.77, "RPBE": 0.74}}, "migration barrier within the (0 1 0) plane, eV": {"static": {"r²SCAN": 1.4, "r²SCAN+rVV10": 1.43, "PBEsol": 1.37, "RPBE": 1.15}, "with zero-point energies": {"r²SCAN": 1.39, "r²SCAN+rVV10": 1.42, "PBEsol": 1.36, "RPBE": 1.14}}, "migration barrier in all three dimensions, eV": {"static": {"r²SCAN": 1.49, "r²SCAN+rVV10": 1.48, "PBEsol": 1.38, "RPBE": 1.29}, "with zero-point energies": {"r²SCAN": 1.49, "r²SCAN+rVV10": 1.48, "PBEsol": 1.38, "RPBE": 1.29}}, "agreement": "r²SCAN, r²SCAN+rVV10, PBEsol and RPBE put the lowest static barrier from 0.75 to 0.87 eV, a spread of 14% of r²SCAN's value.", "diffusivity in the fastest direction": {"direction, in r²SCAN at 400 °C": "along [0 0 1]", "log₁₀ D, with D in m²/s": {"100 °C": {"r²SCAN": -18.9, "r²SCAN+rVV10": -18.9, "PBEsol": -17.6, "RPBE": -17.3}, "400 °C": {"r²SCAN": -13.7, "r²SCAN+rVV10": -13.7, "PBEsol": -13.1, "RPBE": -12.9}, "800 °C": {"r²SCAN": -11.4, "r²SCAN+rVV10": -11.4, "PBEsol": -11.0, "RPBE": -10.9}}, "activation energy at 400 °C, eV": {"r²SCAN": 0.85, "r²SCAN+rVV10": 0.85, "PBEsol": 0.75, "RPBE": 0.73}, "log₁₀ D₀ at 400 °C, with D₀ in m²/s": {"r²SCAN": -7.4, "r²SCAN+rVV10": -7.4, "PBEsol": -7.4, "RPBE": -7.5}}, "diffusivity in the slowest direction": {"direction, in r²SCAN at 400 °C": "along [0 1 0]", "log₁₀ D, with D in m²/s": {"100 °C": {"r²SCAN": -26.6, "r²SCAN+rVV10": -26.5, "PBEsol": -25.2, "RPBE": -24.0}, "400 °C": {"r²SCAN": -17.7, "r²SCAN+rVV10": -17.7, "PBEsol": -17.0, "RPBE": -16.3}, "800 °C": {"r²SCAN": -13.7, "r²SCAN+rVV10": -13.7, "PBEsol": -13.2, "RPBE": -12.8}}, "activation energy at 400 °C, eV": {"r²SCAN": 1.46, "r²SCAN+rVV10": 1.45, "PBEsol": 1.35, "RPBE": 1.27}, "log₁₀ D₀ at 400 °C, with D₀ in m²/s": {"r²SCAN": -6.8, "r²SCAN+rVV10": -6.8, "PBEsol": -6.9, "RPBE": -6.9}}, "log₁₀ of the permeability in the fastest direction, in atoms m⁻¹ s⁻¹": {"under P₂": {"100 °C": {"r²SCAN": -42.2, "r²SCAN+rVV10": -40.3, "PBEsol": -37.1, "RPBE": -41.4}, "400 °C": {"r²SCAN": -15.8, "r²SCAN+rVV10": -14.8, "PBEsol": -13.0, "RPBE": -15.4}, "800 °C": {"r²SCAN": -3.5, "r²SCAN+rVV10": -2.8, "PBEsol": -1.7, "RPBE": -3.2}}, "under PH₃ and H₂": {"100 °C": {"r²SCAN": -48.5, "r²SCAN+rVV10": -46.7, "PBEsol": -44.8, "RPBE": -45.6}, "400 °C": {"r²SCAN": -16.9, "r²SCAN+rVV10": -15.8, "PBEsol": -14.8, "RPBE": -15.3}, "800 °C": {"r²SCAN": -2.0, "r²SCAN+rVV10": -1.4, "PBEsol": -0.8, "RPBE": -1.0}}}}, "the lowest form, in r²SCAN": {"form": "The guest is on a site of Si, 0.16 Å from its centre. An atom of Si (4.0 Å from the guest) lies off the sites, or shares one.", "guest's nearest atoms' distances, Å": {"Si": [2.36, 2.44], "Ti": [2.58, 2.58, 2.6, 2.6, 2.7, 2.7]}, "guest's Bader charge, e": -1.42, "guest's Bader volume, Å³": 19.0, "quanta of the guest's vibrations, meV": [32, 35, 40], "relaxation volume, Å³": 18.0, "strain energy of the fixed cell, eV": 0.09, "atoms around the guest (x y z from it, Å)": "Si 0.00 1.48 1.84; Si 0.00 1.74 -1.70; Ti 1.71 -0.82 -1.75; Ti -1.71 -0.82 -1.75; Ti 1.73 -0.77 1.78; Ti -1.73 -0.77 1.78; Ti -1.76 2.04 0.05; Ti 1.76 2.04 0.05; Si 0.00 -2.89 -1.47; Si -1.81 -2.79 0.08; Si 1.81 -2.79 0.08; Si 0.00 -2.78 1.83"}, "the highest saddle for travel along [0 0 1], in r²SCAN": {"on a hop in which": "the guest moves 1.91 Å, an atom of Si moves 1.53 Å and an atom of Si moves 1.53 Å", "form": "The guest lies 1.19 Å from the nearest site, which is one of Si. Sites with no atom of their own within 0.7 Å: Si (1.2 Å from the guest), Si (1.2 Å from the guest). An atom of Si (2.2 Å from the guest) lies off the sites, or shares one. An atom of Si (2.2 Å from the guest) lies off the sites, or shares one.", "guest's nearest atoms' distances, Å": {"Si": [2.15, 2.15, 2.64, 2.64], "Ti": [2.46, 2.46, 2.46, 2.46]}, "guest's Bader charge, e": -1.8, "guest's Bader volume, Å³": 17.8, "quanta of the guest's vibrations across the path, meV": [39, 54], "relaxation volume, Å³": 19.4, "strain energy of the fixed cell, eV": 0.1, "atoms around the guest (x y z from it, Å)": "Si 0.00 -1.89 -1.03; Si 0.00 1.89 1.03; Ti 1.77 -1.45 0.89; Ti -1.77 1.45 -0.89; Ti 1.77 1.45 -0.89; Ti -1.77 -1.45 0.89; Si 0.00 -0.57 2.58; Si 0.00 0.57 -2.58"}, "the highest saddle for travel within the (0 1 0) plane, in r²SCAN": {"on a hop in which": "the guest moves 2.0 Å, an atom of Si moves 1.84 Å and an atom of Si moves 1.82 Å", "form": "The guest lies 1.36 Å from the nearest site, which is one of Si. Site with no atom of its own within 0.7 Å: Si (1.4 Å from the guest). An atom of Si (2.1 Å from the guest) lies off the sites, or shares one.", "guest's nearest atoms' distances, Å": {"Si": [2.09, 2.12, 2.38, 2.68], "Ti": [2.18]}, "guest's Bader charge, e": -1.64, "guest's Bader volume, Å³": 17.7, "quanta of the guest's vibrations across the path, meV": [21, 64], "relaxation volume, Å³": 26.7, "strain energy of the fixed cell, eV": 0.19, "atoms around the guest (x y z from it, Å)": "Si -1.54 1.24 -0.68; Si 0.87 1.13 1.56; Ti 1.07 -1.67 -0.89; Si -0.86 -1.94 1.09; Si 0.86 0.71 -2.44; Si 2.63 0.72 -0.64; Ti -2.68 -1.16 -0.64; Si -2.77 0.81 1.25; Si -0.91 -1.86 -2.46; Si -0.97 0.82 2.99; Ti 0.87 -1.19 2.92; Ti -0.98 2.92 1.21; Si 2.65 -1.87 1.10"}, "the highest saddle for travel in all three dimensions, in r²SCAN": {"on a hop in which": "an atom of Si moves 1.92 Å, an atom of Si moves 1.52 Å and the guest moves 1.5 Å", "form": "The guest lies 1.15 Å from the nearest site, which is one of Si. Sites with no atom of their own within 0.7 Å: Si (1.1 Å from the guest), Si (3.3 Å from the guest). An atom of Si (2.1 Å from the guest) lies off the sites, or shares one. An atom of Si (4.4 Å from the guest) lies off the sites, or shares one.", "guest's nearest atoms' distances, Å": {"Si": [2.12, 2.42, 2.43, 2.43, 2.44], "Ti": [2.47, 2.47, 2.57, 2.57]}, "guest's Bader charge, e": -1.74, "guest's Bader volume, Å³": 16.8, "quanta of the guest's vibrations, meV": [36, 36, 51], "relaxation volume, Å³": 18.8, "strain energy of the fixed cell, eV": 0.09, "atoms around the guest (x y z from it, Å)": "Si 0.00 1.95 -0.83; Si 0.00 -1.62 1.80; Si -1.82 -1.61 -0.05; Si 1.82 -1.61 -0.05; Si 0.00 -1.60 -1.85; Ti 1.73 0.48 1.70; Ti -1.73 0.48 1.70; Ti 1.78 0.44 -1.79; Ti -1.78 0.44 -1.79; Si 0.00 2.67 1.65"}, "path": {"about": "These hops can be repeated without end, with any steps between forms that differ by under 0.35 Å, which are taken to have no barrier and aren't listed. Energies here are r²SCAN's with the quicker settings, which can be 0.1 eV or more off, over form A, which is the lowest. A form with no energy wasn't fully relaxed in DFT, and its shape may be a learned potential's. A is in none of these hops, so the barrier includes their forms' height over it, and reaching them from A may cost more.", "forms": {"A": {"energy, eV": 0.0, "form": "The guest is on a site of Si, 0.16 Å from its centre. An atom of Si (4.0 Å from the guest) lies off the sites, or shares one.", "guest's nearest atoms' distances, Å": {"Si": [2.36, 2.44], "Ti": [2.58, 2.58, 2.6, 2.6, 2.7, 2.7]}}, "B": {"energy, eV": 0.2, "form": "The guest is on a site of Si, 0.44 Å from its centre. An atom of Si (2.2 Å from the guest) lies off the sites, or shares one.", "guest's nearest atoms' distances, Å": {"Si": [2.2, 2.3, 2.3], "Ti": [2.51, 2.51, 2.67, 2.67, 2.67, 2.67]}}}, "hops": [{"from": "B", "to": "B", "in which": "the guest moves 1.91 Å, an atom of Si moves 1.53 Å and an atom of Si moves 1.53 Å", "top, eV": 0.86}]}, "notes_on_the_results": {"doubts": ["In the lowest interstitial at least one of the host's atoms has left its own site, which may take a high barrier. The values assume that such an atom stays near, though it may go off altogether and leave the guest with a vacancy. By the quicker settings, the guest in the undisturbed crystal lies about 0.9 eV higher, and would have a higher solution energy, a stronger binding to vacancies and perhaps a lower barrier, by up to that much.", "At a limiting saddle it's mostly the host's atoms that move, so its prefactor assumes a quantum of 20 meV for them."]}, "run_times": ["a perfect crystal, relaxed in r²SCAN in VASP, 4 runs (2 to 6 atoms): 74 to 1,802 s each on 32 vCPUs (AMD EPYC, Intel Xeon).", "a perfect crystal, relaxed in PBEsol in VASP, 3 runs (2 to 6 atoms): 35 to 1,110 s each on 32 vCPUs (AMD EPYC).", "a perfect crystal, relaxed in RPBE in VASP, 3 runs (2 to 6 atoms): 33 to 1,062 s each on 32 vCPUs (AMD EPYC, Intel Xeon).", "a perfect crystal, relaxed in r²SCAN+rVV10 in VASP, 3 runs (2 to 6 atoms): 77 to 1,292 s each on 32 vCPUs (AMD EPYC, Intel Xeon).", "a reference gas, relaxed in r²SCAN in VASP, with its vibrations, 3 runs (2 to 4 atoms): 186 to 377 s each on 16 vCPUs (AMD EPYC).", "a reference gas, relaxed in PBEsol in VASP, with its vibrations, 3 runs (2 to 4 atoms): 65 to 195 s each on 16 vCPUs (AMD EPYC, Intel Xeon).", "a reference gas, relaxed in RPBE in VASP, with its vibrations, 3 runs (2 to 4 atoms): 90 to 153 s each on 16 vCPUs (AMD EPYC).", "a reference gas, relaxed in r²SCAN+rVV10 in VASP, with its vibrations, 3 runs (2 to 4 atoms): 446 to 859 s each on 16 vCPUs (AMD EPYC).", "single points in r²SCAN and r²SCAN+rVV10 in VASP, with Bader charges by critic2, and r²SCAN's levels on the fine mesh, 10 runs (120 to 121 atoms): 3,893 to 9,380 s each on 32 vCPUs (AMD EPYC, Intel Xeon).", "a PBEsol single point in VASP, on the coarse mesh, 10 runs (120 to 121 atoms): 631 to 1,267 s each on 16 vCPUs (AMD EPYC, Intel Xeon).", "a RPBE single point in VASP, on the coarse mesh, 10 runs (120 to 121 atoms): 648 to 1,958 s each on 16 vCPUs (AMD EPYC, Intel Xeon).", "a search for forms and paths with the learned potential PET-OMat-S 1.0, which only proposes structures (121 atoms): 1,052 s on 8 vCPUs (AMD EPYC).", "a search for forms and paths with the learned potential PET-MAD-S 1.6, which only proposes structures (121 atoms): 1,231 s on 8 vCPUs (AMD EPYC).", "the choice of the next runs, with any further paths from the learned potential PET-OMat-S 1.0, 18 runs: 2 to 194 s each on 4 vCPUs (AMD EPYC, Intel Xeon).", "a r²SCAN single point in VASP, to screen a proposed structure, 92 runs (121 atoms): 472 to 1,849 s each on 16 vCPUs (AMD EPYC, Intel Xeon).", "a r²SCAN relaxation in VASP, with the guest's force constants, 12 runs (121 atoms): 1,806 to 4,222 s each on 32 vCPUs (AMD EPYC, Intel Xeon).", "a r²SCAN search for a saddle in VASP, with the guest's force constants and a descent to its ends, 10 runs (121 atoms): 2,495 to 11,018 s each on 32 vCPUs (AMD EPYC, Intel Xeon).", "a r²SCAN search for a saddle in VASP, from an elastic band, with the guest's force constants and a descent to its ends (121 atoms): 11,834 s on 32 vCPUs (AMD EPYC).", "PBEsol single points in VASP, with and without spin, 2 runs (121 atoms): 1,742 to 1,915 s each on 16 vCPUs (AMD EPYC)."]}